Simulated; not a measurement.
{"formula": "BaHgP2O7", "space_group": "P-1", "property": "Bader charges", "method": {"name": "r²SCAN, with Bader's analysis of the density", "program": "our DFT code", "known_error": "In our tests on over 100 crystals, our DFT code's and VASP's mean charges of an element differed by 0.01 e in the median, and by about 0.3 e at most, in perchlorates, where our DFT code's match a calculation with all the electrons."}, "notes": ["Sites are numbered by element in the order of the structure's list, and are given only where an element's atoms differ by 0.05 e or more.", "A Bader charge is not an oxidation state: in a salt it's usually smaller, and in an alloy it also counts how the atoms share the space.", "Our own script averages the atoms' charges, and gives any maximum of the density on a bond between two like atoms of a non-metal or metalloid to those atoms.", "The values leave out spin–orbit coupling.", "The remaining notes are on the crystal's structure and ground state.", "The gap in r²SCAN is typically 20 to 30% too narrow, by our tests."], "values": {"mean_charges_e": {"Ba": 1.71, "Hg": 1.23, "P": 3.86, "O": -1.52}, "charges_of_unlike_sites_e": {"O1": -1.48, "O2": -1.48, "O3": -1.54, "O4": -1.62, "O5": -1.57, "O6": -1.46, "O7": -1.51}, "mean_basin_volumes_Å3": {"Ba": 24.0, "Hg": 18.3, "P": 2.9, "O": 15.1}}, "structure": {"cell": {"a": 5.72, "b": 7.177, "c": 7.665, "alpha": 102.32, "beta": 91.25, "gamma": 91.9}, "sites": [["Ba", "2i", 0.2385, 0.2612, 0.4355], ["Hg", "2i", 0.2248, 0.1534, 0.9039], ["P", "2i", 0.2695, 0.7637, 0.2947], ["P", "2i", 0.2722, 0.6658, 0.8964], ["O", "2i", 0.0509, 0.8857, 0.3125], ["O", "2i", 0.08, 0.8053, 0.8767], ["O", "2i", 0.2357, 0.4719, 0.7772], ["O", "2i", 0.2603, 0.6288, 0.0976], ["O", "2i", 0.2702, 0.6352, 0.4268], ["O", "2i", 0.4869, 0.2396, 0.122], ["O", "2i", 0.4867, 0.8963, 0.3134]], "relaxed_in": "r²SCAN", "starting_structure": "a guess, made by putting other elements into another crystal's structure, and relaxing or resizing it with learned potentials"}, "ground_state": {"method": "r²SCAN", "program": "our DFT code", "energy_above_hull_meV_per_atom": 0, "magnetic_order": "none"}, "run_times": {"this_property": ["Our DFT code, r²SCAN single point with Bader charges (22 atoms, 128 k-points): 25 s on 16 vCPUs (Intel Xeon)."]}}